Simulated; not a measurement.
{"material": "amorphous As₃₇Ga₁₂Te₂₈.₁Se₂₂.₉", "family": "chalcogenide glasses", "design": {"Ge": 0, "As": 37, "Sb": 0, "Si": 0, "Ga": 12, "chalcogens": {"Te": 55, "Se": 45}}, "nominal_atomic_percent": {"As": 37, "Ga": 12, "Te": 28.05, "Se": 22.95}, "method": "One small cell of this glass, which a learned potential quenched from the melt. r²SCAN-D3 in the DFT code relaxed the atoms without spin, in a cell whose volume the potential had set, and HSE06 was run on the result. A gap lies between a cell's highest filled and lowest empty levels at Γ. The gap without tail states leaves about four orbitals per hundred atoms out of each band. The formation energy is from the elements' crystals, with no correction. The quench is many orders of magnitude faster than any real melt's, and the glass has no hydrogen or pores, so a deposited film may be denser or lighter. This composition may crystallise or unmix when it is really melted. In tests r²SCAN-D3 lowered the potential's resting cells by 20 to 75 meV/atom, so the potential's structures are approximate.", "check_against_measurements": "None of these values has been checked against measurements.", "atoms_in_the_cell": {"As": 30, "Ga": 10, "Se": 19, "Te": 23}, "shows_crystalline_order": false, "formation_energy_ev_per_atom": -0.086, "r2scan_gap_ev": 0.711, "r2scan_gap_without_tail_states_ev": 1.224, "hse06_gap_ev": 1.016, "hse06_gap_without_tail_states_ev": 1.599, "relaxation": {"converged": true, "steps": 15, "energy_change_ev": -2.311, "largest_force_left_ev_per_angstrom": 0.044}, "structure_from_the_learned_potential": {"cubic_cell_side_angstrom": 13.55, "positions_angstrom": {"As": [[5.247, 0.873, 6.719], [10.523, 13.349, 2.013], [8.454, 6.933, 3.801], [2.095, 5.471, 4.956], [7.624, 12.23, 8.361], [12.796, 1.119, 6.64], [8.721, 12.105, 11.757], [8.134, 0.17, 1.363], [7.197, 12.893, 3.743], [13.514, 7.335, 10.63], [3.535, 6.495, 11.336], [0.573, 13.234, 8.155], [5.63, 3.489, 10.914], [12.591, 4.834, 8.265], [4.635, 4.809, 12.853], [6.716, 1.579, 4.796], [5.693, 8.68, 2.063], [6.675, 6.363, 2.172], [0.685, 11.958, 11.635], [11.008, 7.575, 10.427], [3.829, 8.452, 3.676], [8.475, 0.979, 12.389], [12.483, 12.793, 9.966], [5.777, 6.84, 10.273], [7.076, 1.115, 8.475], [7.939, 11.399, 0.488], [3.161, 6.216, 2.839], [1.57, 1.527, 9.52], [5.287, 8.795, 8.86], [5.217, 5.145, 3.748]], "Ga": [[1.399, 2.061, 5.901], [2.796, 2.14, 3.034], [8.407, 5.502, 12.501], [10.307, 9.837, 4.561], [12.507, 12.737, 5.054], [0.187, 10.484, 3.299], [1.443, 8.552, 0.313], [12.726, 6.986, 3.15], [12.406, 9.538, 7.562], [10.427, 3.534, 2.004]], "Se": [[0.23, 4.93, 10.351], [7.93, 4.109, 10.571], [0.527, 8.022, 8.434], [2.279, 9.845, 2.247], [3.554, 8.436, 12.706], [10.474, 5.708, 9.028], [4.945, 3.119, 2.533], [2.861, 0.498, 4.788], [2.521, 2.961, 7.836], [0.535, 7.236, 5.106], [11.741, 9.222, 2.633], [13.375, 12.807, 2.8], [10.218, 12.111, 5.154], [0.9, 3.544, 3.901], [11.251, 10.919, 9.171], [5.568, 11.657, 0.16], [6.679, 11.659, 10.529], [10.506, 1.646, 3.511], [10.735, 8.336, 6.336]], "Te": [[7.653, 6.154, 6.397], [8.027, 3.849, 0.992], [2.407, 11.026, 9.883], [3.674, 13.507, 9.987], [4.892, 12.494, 2.527], [10.944, 5.23, 3.941], [12.237, 3.2, 0.187], [0.463, 6.218, 1.005], [10.792, 6.533, 12.808], [7.104, 7.784, 12.289], [11.556, 0.6, 13.209], [5.643, 11.837, 6.666], [7.682, 9.467, 3.803], [8.676, 1.783, 6.535], [2.336, 1.109, 0.678], [3.844, 7.324, 7.169], [5.85, 1.326, 12.375], [0.581, 10.759, 5.925], [2.384, 3.435, 12.793], [13.04, 9.895, 12.674], [11.614, 2.396, 8.629], [7.711, 8.595, 7.798], [5.25, 4.962, 7.4]]}}, "structure_relaxed_by_dft": {"cubic_cell_side_angstrom": 13.55, "positions_angstrom": {"As": [[5.438, 0.904, 6.777], [10.954, 13.063, 1.986], [8.288, 6.952, 4.265], [1.994, 5.612, 4.682], [7.759, 11.891, 8.015], [13.076, 1.086, 6.768], [8.634, 12.153, 11.649], [8.501, 13.411, 1.222], [7.328, 12.968, 3.435], [13.536, 7.193, 10.792], [3.298, 6.566, 11.632], [0.98, 13.295, 8.222], [5.502, 3.428, 11.178], [12.717, 4.938, 8.181], [4.465, 4.835, 13.068], [6.648, 1.53, 4.595], [5.763, 8.911, 2.364], [6.739, 6.575, 2.322], [1.01, 12.144, 11.602], [11.041, 7.391, 10.588], [3.632, 8.576, 3.704], [8.585, 1.011, 12.41], [12.815, 12.903, 9.947], [5.442, 6.574, 10.414], [7.544, 0.871, 8.232], [7.736, 11.248, 0.25], [3.167, 6.39, 2.614], [1.779, 1.705, 9.554], [5.087, 8.424, 8.846], [5.133, 5.346, 3.736]], "Ga": [[1.522, 2.198, 5.861], [2.811, 2.139, 3.0], [8.298, 5.34, 12.365], [10.233, 9.895, 4.76], [12.44, 12.723, 5.321], [0.061, 10.489, 3.488], [1.43, 8.761, 0.291], [12.45, 7.02, 2.946], [12.368, 9.521, 7.721], [10.462, 3.28, 1.483]], "Se": [[0.254, 4.85, 10.305], [7.775, 3.887, 10.535], [0.495, 8.021, 8.59], [2.169, 10.016, 2.305], [3.633, 8.51, 12.96], [10.549, 5.65, 9.016], [4.796, 3.334, 2.44], [2.97, 0.6, 4.847], [2.365, 3.326, 7.797], [0.117, 6.995, 5.035], [11.558, 9.363, 2.714], [13.469, 12.871, 3.117], [10.124, 12.205, 5.252], [0.919, 3.542, 3.863], [11.367, 11.185, 9.135], [5.451, 11.987, 0.031], [6.715, 11.683, 10.252], [10.809, 1.604, 3.132], [10.675, 8.313, 6.465]], "Te": [[7.723, 5.795, 6.753], [7.812, 3.79, 0.974], [2.966, 11.333, 9.989], [4.011, 0.339, 10.14], [4.948, 12.345, 2.537], [10.559, 5.21, 3.274], [11.796, 3.078, 12.868], [0.353, 6.485, 0.891], [10.707, 6.189, 12.895], [7.042, 7.623, 12.143], [11.74, 0.218, 13.119], [5.433, 11.83, 6.759], [7.35, 9.438, 4.502], [8.708, 1.986, 6.191], [2.429, 1.076, 0.646], [3.811, 6.906, 7.144], [6.128, 1.739, 13.163], [0.527, 10.739, 6.066], [2.216, 3.465, 12.891], [13.187, 10.161, 12.565], [11.541, 2.552, 8.298], [7.574, 8.328, 8.009], [5.217, 4.548, 7.336]]}}, "run_times": ["a learned potential's quench at 0.5 K/ps in LAMMPS, 4 melts to a run, 4 runs (399 to 400 atoms): 5,647 to 7,575 s each on 4 vCPUs (AMD EPYC).", "a learned potential's quench of 6 small cells in LAMMPS (78 atoms): 193 s on 4 vCPUs (Intel Xeon).", "r²SCAN-D3 relaxation, 6 runs (78 to 82 atoms): 207 to 365 s each on 16 vCPUs (AMD EPYC, Intel Xeon).", "r²SCAN-D3 single point, 6 runs (78 to 82 atoms): 9 to 51 s each on 16 vCPUs (AMD EPYC, Intel Xeon).", "HSE06 single point, 6 runs (78 to 82 atoms): 29 to 51 s each on 16 vCPUs (AMD EPYC, Intel Xeon)."]}